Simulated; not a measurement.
{"formula": "Nb2Ni3Se8", "space_group": "Pbam", "property": "effective masses", "method": {"name": "r²SCAN without spin–orbit coupling or phonons, as the bare bands' conductivity masses, averaged over each edge's carriers at 300 K", "program": "The DFT code and BoltzTraP2 26.3.1", "known_error": "We have no test on the edges of a gap that may lie between d levels, whose masses depend strongly on the functional."}, "notes": ["A carrier's mass is the harmonic mean over directions.", "The distance to the next band is the least at one k-point, among the states within 0.1 eV of the edge.", "Coordinates of k are in the reciprocal axes of the conventional cell."], "caution": "The crystal's structure or ground state is in some doubt; see the notes after the results.", "structure": {"cell": {"a": 10.81, "b": 14.938, "c": 3.476}, "sites": [["Ni", "2a", 0, 0, 0], ["Ni", "4g", 0.1498, 0.2706, 0], ["Nb", "4h", 0.1888, 0.8746, 0.5], ["Se", "4g", 0.0133, 0.8441, 0], ["Se", "4g", 0.2145, 1.002, 0], ["Se", "4h", 0.0753, 0.3628, 0.5], ["Se", "4h", 0.2309, 0.7076, 0.5]], "relaxed_in": "r²SCAN", "starting_structure": "a guess, made by putting other elements into another crystal's structure, and relaxing or resizing it with learned potentials"}, "values": {"electron_mass_mₑ": 0.59, "electron_masses_by_direction_mₑ": {"along a": 0.36, "along b": 0.78, "along c": 0.98}, "electron_density_of_states_mass_mₑ": 0.68, "effective_density_of_conduction_states_at_300_K_per_cm3": 1.4e+19, "conduction_bottom_at": "Γ", "distance_to_the_next_conduction_band_eV": 0.08, "hole_mass_mₑ": 1.6, "hole_masses_by_direction_mₑ": {"along a": 1.3, "along c": 1.5, "along b": 2.5}, "hole_density_of_states_mass_mₑ": 3.4, "effective_density_of_valence_states_at_300_K_per_cm3": 1.6e+20, "valence_top_at": "near k = (0.37, 0.03, 0.09)", "distance_to_the_next_valence_band_eV": 0.0}, "ground_state": {"method": "r²SCAN", "program": "dft", "energy_above_hull_meV_per_atom": 0, "magnetic_order": "none"}, "notes_on_the_results": {"notes": ["The remaining notes are on the crystal's structure and ground state.", "In r²SCAN, a gap as narrow as this crystal's is often half the real one, or less."]}, "run_times": {"this_property": ["r²SCAN single point with band energies, 7 runs (26 atoms, 60 k-points): from 19 s (bands at 1 k-point) to 4.4 min (bands at 320 k-points) on 16 vCPUs (Intel Xeon), summing to 14 min.", "BoltzTraP2, band interpolation and Boltzmann transport (26 atoms, 10 bands, 638 irreducible k-points): 12 s on 4 vCPUs (AMD EPYC).", "Together these used 3.8 vCPU-hours."]}}